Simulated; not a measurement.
{"series": "Paramagnetic pairs with a vacancy of Ga in wurtzite GaN, at the charge +1", "what_changes": "its partner (a small v is a vacancy)", "about": "These values are gathered from the members' own records, and the series may have further members that aren't given here. A pair of members is compared in the methods that have both. The methods disagree on it if two put it in opposite orders, each by more than any stated margin, and it's otherwise too close to tell if one is within that margin. Signs are counted likewise. A percentage is null where the mean size is within the margin. Agreement between methods doesn't show that they're right.", "quantities": [{"quantity": "the principal hyperfine coupling of ⁶⁹Ga, for the shell and along the axis where it's largest in HSE06, in MHz", "methods_and_checks": ["These are calculated by DFT in VASP, in HSE06, a dielectric-dependent PBE0, r²SCAN and PBEsol, all at HSE06's static structure, with no spin–orbit coupling. Even in the hybrids, a small isotropic part can be off by tens of per cent or more for that reason, as each record's tests on radicals show. Each cell has one k-point. For the same spin density a coupling goes as 1/S. Against measured couplings, HSE06's median error in size was 7% for nuclei other than transition-metal guests' own, which passed our check, and 39% for those, which missed it: d³ and d⁵ ions were too small, and the d⁷ and d⁸ ions of Co, Ni and Cu too large."], "members": [{"member": "F_N, S = 1", "note": "another state is close", "HSE06": -53.1, "DD-PBE0": -50.7, "r²SCAN": -53.5, "PBEsol": -44.0}, {"member": "F_i, S = 3/2", "note": "another state is close", "HSE06": -35.7, "DD-PBE0": -34.5, "r²SCAN": -36.9, "PBEsol": -32.6}, {"member": "Ge_Ga, S = 3/2", "note": "another state is close", "HSE06": -37.9, "DD-PBE0": -36.5, "r²SCAN": -38.8, "PBEsol": -32.4}, {"member": "H_i, S = 3/2", "note": "another state is close", "HSE06": -36.3, "DD-PBE0": -35.5, "r²SCAN": -38.2, "PBEsol": -31.7}, {"member": "Mn_Ga, S = 2", "note": "another state is close", "HSE06": -26.2, "DD-PBE0": -24.9, "r²SCAN": -26.3, "PBEsol": -21.3}, {"member": "O_N, S = 3/2", "note": "another state is close", "HSE06": -36.2, "DD-PBE0": -35.2, "r²SCAN": -37.9, "PBEsol": -32.6}, {"member": "S_N, S = 3/2", "note": "another state is close", "HSE06": -35.5, "DD-PBE0": -34.3, "r²SCAN": -36.6, "PBEsol": -31.8}, {"member": "Si_Ga, S = 3/2", "note": "another state is close", "HSE06": -38.6, "DD-PBE0": -37.2, "r²SCAN": -39.5, "PBEsol": -33.0}, {"member": "Sn_Ga, S = 3/2", "note": "another state is close", "HSE06": -36.6, "DD-PBE0": -35.3, "r²SCAN": -37.3, "PBEsol": -30.9}, {"member": "v_N, S = 1/2", "HSE06": -111.0, "DD-PBE0": -106.0, "r²SCAN": -111.0, "PBEsol": -86.2}], "agreement": {"margin": 1.0, "all methods": {"on_each_member's_sign": {"agree": 10, "disagree": 0}, "on_each_pair's_order": {"agree": 28, "disagree": 0, "too_close_to_tell": 17}}, "DD-PBE0 against HSE06": {"on_each_member's_sign": {"agree": 10, "disagree": 0}, "on_each_pair's_order": {"agree": 33, "disagree": 0, "too_close_to_tell": 12}, "mean_difference": 1.7, "mean_absolute_difference_as_percent_of_the_mean_size": 3.8, "mean_absolute_difference_in_changes_between_members_as_percent_of_their_mean_size": 5.4}, "r²SCAN against HSE06": {"on_each_member's_sign": {"agree": 10, "disagree": 0}, "on_each_pair's_order": {"agree": 32, "disagree": 0, "too_close_to_tell": 13}, "mean_difference": -0.89, "mean_absolute_difference_as_percent_of_the_mean_size": 2.0, "mean_absolute_difference_in_changes_between_members_as_percent_of_their_mean_size": 3.7}, "PBEsol against HSE06": {"on_each_member's_sign": {"agree": 10, "disagree": 0}, "on_each_pair's_order": {"agree": 28, "disagree": 0, "too_close_to_tell": 17}, "mean_difference": 7.06, "mean_absolute_difference_as_percent_of_the_mean_size": 15.8, "mean_absolute_difference_in_changes_between_members_as_percent_of_their_mean_size": 27.3}}}, {"quantity": "the principal hyperfine coupling of ¹⁴N, for the shell and along the axis where it's largest in HSE06, in MHz", "methods_and_checks": ["These are calculated by DFT in VASP, in HSE06, a dielectric-dependent PBE0, r²SCAN and PBEsol, all at HSE06's static structure, with no spin–orbit coupling. Even in the hybrids, a small isotropic part can be off by tens of per cent or more for that reason, as each record's tests on radicals show. Each cell has one k-point. For the same spin density a coupling goes as 1/S. Against measured couplings, HSE06's median error in size was 7% for nuclei other than transition-metal guests' own, which passed our check, and 39% for those, which missed it: d³ and d⁵ ions were too small, and the d⁷ and d⁸ ions of Co, Ni and Cu too large."], "members": [{"member": "F_N, S = 1", "note": "another state is close", "HSE06": 55.9, "DD-PBE0": 52.8, "r²SCAN": 64.6, "PBEsol": 40.6}, {"member": "F_i, S = 3/2", "note": "another state is close", "HSE06": 38.6, "DD-PBE0": 37.3, "r²SCAN": 47.1, "PBEsol": 31.4}, {"member": "Ge_Ga, S = 3/2", "note": "another state is close", "HSE06": 37.7, "DD-PBE0": 36.1, "r²SCAN": 44.9, "PBEsol": 28.6}, {"member": "H_i, S = 3/2", "note": "another state is close", "HSE06": 36.5, "DD-PBE0": 35.1, "r²SCAN": 44.1, "PBEsol": 25.9}, {"member": "Mn_Ga, S = 2", "note": "another state is close", "HSE06": 28.2, "DD-PBE0": 26.6, "r²SCAN": 32.5, "PBEsol": 20.5}, {"member": "O_N, S = 3/2", "note": "another state is close", "HSE06": 37.4, "DD-PBE0": 36.1, "r²SCAN": 45.4, "PBEsol": 28.2}, {"member": "S_N, S = 3/2", "note": "another state is close", "HSE06": 38.1, "DD-PBE0": 36.7, "r²SCAN": 45.9, "PBEsol": 29.7}, {"member": "Si_Ga, S = 3/2", "note": "another state is close", "HSE06": 37.7, "DD-PBE0": 36.2, "r²SCAN": 45.1, "PBEsol": 29.0}, {"member": "Sn_Ga, S = 3/2", "note": "another state is close", "HSE06": 37.9, "DD-PBE0": 36.4, "r²SCAN": 45.4, "PBEsol": 29.2}, {"member": "v_N, S = 1/2", "HSE06": 114.0, "DD-PBE0": 108.0, "r²SCAN": 132.0, "PBEsol": 79.4}], "agreement": {"margin": 1.0, "all methods": {"on_each_member's_sign": {"agree": 10, "disagree": 0}, "on_each_pair's_order": {"agree": 28, "disagree": 0, "too_close_to_tell": 17}}, "DD-PBE0 against HSE06": {"on_each_member's_sign": {"agree": 10, "disagree": 0}, "on_each_pair's_order": {"agree": 29, "disagree": 0, "too_close_to_tell": 16}, "mean_difference": -2.07, "mean_absolute_difference_as_percent_of_the_mean_size": 4.5, "mean_absolute_difference_in_changes_between_members_as_percent_of_their_mean_size": 6.2}, "r²SCAN against HSE06": {"on_each_member's_sign": {"agree": 10, "disagree": 0}, "on_each_pair's_order": {"agree": 28, "disagree": 0, "too_close_to_tell": 17}, "mean_difference": 8.5, "mean_absolute_difference_as_percent_of_the_mean_size": 18.4, "mean_absolute_difference_in_changes_between_members_as_percent_of_their_mean_size": 15.4}, "PBEsol against HSE06": {"on_each_member's_sign": {"agree": 10, "disagree": 0}, "on_each_pair's_order": {"agree": 30, "disagree": 0, "too_close_to_tell": 15}, "mean_difference": -11.9, "mean_absolute_difference_as_percent_of_the_mean_size": 25.9, "mean_absolute_difference_in_changes_between_members_as_percent_of_their_mean_size": 34.2}}}]}